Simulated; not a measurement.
{"series": "MoSe₂ on WSe₂, antiparallel", "what_changes": "the vertical field", "about": "These values are gathered from the members' own records, and the series may have further members that aren't given here. A pair of members is compared in the methods that have both. The methods disagree on it if two put it in opposite orders, each by more than any stated margin, and it's otherwise too close to tell if one is within that margin. Signs are counted likewise. A percentage is null where the mean size is within the margin. Agreement between methods doesn't show that they're right.", "quantities": [{"quantity": "the gap in the first hollow (AbA BaB), in eV", "methods_and_checks": ["Plane-wave PAW DFT in VASP, for free-standing layers with static nuclei, each in its method's own structure. Any values in HSE06 or the RPA are instead single points on the r²SCAN+rVV10 structures. Each layer's type of structure is assumed, and it may never have been made in that form. A stacking's letters are its planes' sites from the bottom, with capitals for the anions and a space between layers. A step is the electrostatic potential in the vacuum above less that below. The response to a field wasn't checked against measurements. The atoms are held."], "members": [{"member": "−2 V/nm", "r²SCAN+rVV10": 1.177, "LDA": 1.11, "HSE06": 1.492}, {"member": "−1 V/nm", "r²SCAN+rVV10": 1.248, "LDA": 1.136}, {"member": "−0.4 V/nm", "r²SCAN+rVV10": 1.288, "LDA": 1.149}, {"member": "0 V/nm", "r²SCAN+rVV10": 1.314, "LDA": 1.156, "HSE06": 1.694}, {"member": "+0.4 V/nm", "r²SCAN+rVV10": 1.338, "LDA": 1.163}, {"member": "+1 V/nm", "r²SCAN+rVV10": 1.372, "LDA": 1.17}, {"member": "+2 V/nm", "r²SCAN+rVV10": 1.424, "LDA": 1.176, "HSE06": 1.814}], "agreement": {"margin": 0.003, "all methods": {"on_each_member's_sign": {"agree": 7, "disagree": 0}, "on_each_pair's_order": {"agree": 21, "disagree": 0}}, "LDA against r²SCAN+rVV10": {"on_each_member's_sign": {"agree": 7, "disagree": 0}, "on_each_pair's_order": {"agree": 21, "disagree": 0}, "mean_difference": -0.157, "mean_absolute_difference_as_percent_of_the_mean_size": 12.0, "mean_absolute_difference_in_changes_between_members_as_percent_of_their_mean_size": 73.1}, "HSE06 against r²SCAN+rVV10": {"on_each_member's_sign": {"agree": 3, "disagree": 0}, "on_each_pair's_order": {"agree": 3, "disagree": 0}, "mean_difference": 0.362, "mean_absolute_difference_as_percent_of_the_mean_size": 27.7, "mean_absolute_difference_in_changes_between_members_as_percent_of_their_mean_size": 30.4}}}, {"quantity": "the gap in the second hollow (AbA CbC), in eV", "methods_and_checks": ["Plane-wave PAW DFT in VASP, for free-standing layers with static nuclei, each in its method's own structure. Any values in HSE06 or the RPA are instead single points on the r²SCAN+rVV10 structures. Each layer's type of structure is assumed, and it may never have been made in that form. A stacking's letters are its planes' sites from the bottom, with capitals for the anions and a space between layers. A step is the electrostatic potential in the vacuum above less that below. The response to a field wasn't checked against measurements. The atoms are held."], "members": [{"member": "−2 V/nm", "r²SCAN+rVV10": 1.155, "LDA": 1.194, "HSE06": 1.464}, {"member": "−1 V/nm", "r²SCAN+rVV10": 1.265, "LDA": 1.264}, {"member": "−0.4 V/nm", "r²SCAN+rVV10": 1.319, "LDA": 1.293}, {"member": "0 V/nm", "r²SCAN+rVV10": 1.347, "LDA": 1.303, "HSE06": 1.697}, {"member": "+0.4 V/nm", "r²SCAN+rVV10": 1.374, "LDA": 1.312}, {"member": "+1 V/nm", "r²SCAN+rVV10": 1.411, "LDA": 1.322}, {"member": "+2 V/nm", "r²SCAN+rVV10": 1.466, "LDA": 1.329, "HSE06": 1.862}], "agreement": {"margin": 0.003, "all methods": {"on_each_member's_sign": {"agree": 7, "disagree": 0}, "on_each_pair's_order": {"agree": 21, "disagree": 0}}, "LDA against r²SCAN+rVV10": {"on_each_member's_sign": {"agree": 7, "disagree": 0}, "on_each_pair's_order": {"agree": 21, "disagree": 0}, "mean_difference": -0.0457, "mean_absolute_difference_as_percent_of_the_mean_size": 4.3, "mean_absolute_difference_in_changes_between_members_as_percent_of_their_mean_size": 57.8}, "HSE06 against r²SCAN+rVV10": {"on_each_member's_sign": {"agree": 3, "disagree": 0}, "on_each_pair's_order": {"agree": 3, "disagree": 0}, "mean_difference": 0.352, "mean_absolute_difference_as_percent_of_the_mean_size": 26.6, "mean_absolute_difference_in_changes_between_members_as_percent_of_their_mean_size": 28.0}}}, {"quantity": "the energy of the second hollow (AbA CbC) over the first hollow (AbA BaB), in meV per cell", "methods_and_checks": ["Plane-wave PAW DFT in VASP, for free-standing layers with static nuclei, each in its method's own structure. Any values in HSE06 or the RPA are instead single points on the r²SCAN+rVV10 structures. Each layer's type of structure is assumed, and it may never have been made in that form. A stacking's letters are its planes' sites from the bottom, with capitals for the anions and a space between layers. A step is the electrostatic potential in the vacuum above less that below. The response to a field wasn't checked against measurements. The atoms are held."], "members": [{"member": "−2 V/nm", "r²SCAN+rVV10": 21.45, "LDA": 36.03}, {"member": "−1 V/nm", "r²SCAN+rVV10": 21.45, "LDA": 36.04}, {"member": "−0.4 V/nm", "r²SCAN+rVV10": 21.45, "LDA": 36.03}, {"member": "0 V/nm", "r²SCAN+rVV10": 21.45, "LDA": 36.03}, {"member": "+0.4 V/nm", "r²SCAN+rVV10": 21.44, "LDA": 36.02}, {"member": "+1 V/nm", "r²SCAN+rVV10": 21.44, "LDA": 36.0}, {"member": "+2 V/nm", "r²SCAN+rVV10": 21.42, "LDA": 35.96}]}, {"quantity": "the energy of the bridge over the first hollow (AbA BaB), in meV per cell"}]}